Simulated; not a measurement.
{"material": "C2/m NbTe₂(20-1) on Fd-3m Si(111)", "family": "metals on semiconductors and insulators", "design": {"substrate": "Si", "film": "NbTe2", "fit": 1}, "method": "One abrupt interface between two stoichiometric slabs in vacuum, at 0 K, with the film strained to the substrate. Indices are on the axes of each space group's standard setting. Each crystal was relaxed beforehand in r²SCAN+rVV10 in VASP. The learned potential PET-MAD ranked its faces and endings, and with D3 chose the arrangement, and but for magnetic metals and some other magnets set the film's thinning and inner displacements and each slab's far face, which DFT holds as they are. r²SCAN+rVV10 in our DFT code (PAW, 480 eV, dipole correction) relaxed up to 6 Å on each side of the interface, and the same atoms of each slab alone, for up to three pairs of endings. The values are those of the pair with the highest work of separation less the cost of its two cuts, which is the potential's less what the bare slabs gain in DFT. A bare slab of diamond, Si, Ge or SiC is then run again, as a single point, from parallel and opposed spins on its atoms that lack a fourth neighbour. If that lowers it by over 0.02 J/m², the joined cell is run from the same start. A cell that spin lowers by over 0.005 J/m², and leaves with a force of over 0.3 eV/Å, is relaxed again with it, and each cell's lowest state counts. That is done for the first pair of endings, and for any other that trails it by less than the first's bare slabs gain plus 0.15 J/m², and their ranking then counts each joined cell's gain too. Band edges are those of the unstrained bulk crystals in HSE06, plus any spin–orbit shift, lined up by the atoms' potentials in each slab's middle, and followed to the interface along any field there.", "check_against_measurements": {"summary": "The barriers were compared with published measurements on 249 pairs, whatever face was measured and with a pair's two barriers related by its measured gap, and were 0.45 eV off for electrons and 0.53 for holes (root mean square), with the largest misses on wide gaps. Their differences between two substrates under one metal beat predicting none, though for electrons only narrowly without the gaps of over 5 eV, but those between two metals on one substrate didn't: they were 0.44 eV off against 0.38, though 70% of those measured at 0.2 eV or more had the right sign. The works were compared with those of 62 pairs, mostly from liquid drops on ceramics or glass and then raised by 28% (the median by which the solid metals' calculated surface energies exceed their liquids' measured surface tensions), and were 0.76 J/m² too high on average, most of all on nitrides, SiC and diamond, and their differences were worse than predicting none (1.04 against 0.54 J/m²). The dipole is unchecked. Where two metals' barriers were calculated to differ by 0.65 eV or more, the measured difference was typically a third of that, so a ranking of metals is the calculation's, and may not hold in real contacts. The 25 electron barriers that were calculated at 0.6 eV or less, with 1.5 eV or more for holes, were 0.5 eV too low on average. About a fifth of the library was added after this comparison: most of its magnets, ordered alloys and semimetals, every crystal of over 24 atoms, and those with Pr, Nd or a noble gas. Eleven electron barriers with those metals, seven of them Cr's, were then 0.77 eV off, or 0.43 without Cr on BN, which was 2.2 eV too low. Three more were stopped unfinished.", "properties": {"electron barrier": {"bar": "missed, with an error in a change of substrate of 0.63 eV, against a bar of 0.40 and 1.31 for predicting no change", "least_change_taken_as_resolved": "0.65 eV"}, "hole barrier": {"bar": "missed, with an error in a change of substrate of 0.80 eV, against a bar of 0.40 and 1.71 for predicting no change", "least_change_taken_as_resolved": "0.8 eV"}}, "failed": {"a barrier's change between two metals on one substrate": "an error of 0.44 eV, against a bar of 0.40 and 0.38 for predicting no change", "work of separation": "an error in a change of 1.04 J/m², against a bar of 0.45 and 0.54 for predicting no change"}}, "known_limit": "Against measurements of liquid metals on crystals with a gap, this method's works of separation did worse than predicting no change. They are those of ideal, clean faces, and can be many times the measured ones, above all on diamond, SiC and nitrides. Our DFT code often warns that a k-mesh, which is shifted off Γ, lacks the crystal's symmetry. For 107 bulk crystals with that warning, the HSE06 gaps were within 0.1 eV of VASP's. Its effect on the slabs is untested.", "warnings": ["Nothing tests how far the two crystals would react in time, or whether this interface could be grown. Other faces, endings or oxygen contents can give very different values."], "caution": "Some of these results are doubtful; see the notes after them.", "substrate": {"formula": "Si", "space_group": "Fd-3m", "lattice_lengths_A": [5.431, 5.431, 5.431], "face": "(111)", "cells_in_the_ending": 1, "outer_planes_before_relaxing": "Si, Si at 0.8 Å", "hse06_gap_eV": 1.12, "r2scan_rvv10_gap_without_spin_orbit_coupling_eV": 0.72, "spin_orbit_coupling_included": false, "bare_ionisation_energy_eV": 5.18, "bare_electron_affinity_eV": 4.06}, "film": {"formula": "NbTe2", "space_group": "C2/m", "lattice_lengths_A": [14.805, 3.678, 9.427], "face": "(20-1)", "cells_in_the_ending": 1, "outer_planes_before_relaxing": "Te₂, Te at 0.6 Å, Nb₃ at 2.0 Å", "on_the_relaxed_bare_face": "each element's outermost atom lies at a depth of 0.0 Å for Te and 1.9 Å for Nb", "note": "The lattice lengths are the unstrained crystal's, and the bare levels the strained film's.", "bare_work_function_eV": 4.98}, "fit": "1 cell of NbTe₂(20-1) on 3 of Si(111), with [010] along [10-1], in 38.3 Å² and 69 atoms; the film is strained by +4.4% and +2.5% in the plane and −2.6% along its normal", "values": {"electron_barrier_eV": 0.02, "hole_barrier_eV": 1.1, "work_of_separation_J_per_m2": 1.23, "shortest_distance_across_A": 2.58, "interface_dipole_eV": 0.9}, "standard_errors": {"electron_barrier_eV": 0.2, "hole_barrier_eV": 0.2, "interface_dipole_eV": 0.2}, "definitions": {"electron_barrier_eV": "The substrate's conduction edge less the Fermi level.", "hole_barrier_eV": "The Fermi level less the substrate's valence edge.", "work_of_separation_J_per_m2": "The energy to part the interface into two relaxed slabs, with the film still strained.", "shortest_distance_across_A": "The shortest distance between an atom of the substrate and one of the film.", "interface_dipole_eV": "How far joining raises the film's levels against the substrate's, from where a common vacuum level puts them.", "standard_errors": "Rough allowances for tied endings, a field in a slab, charge in r²SCAN's bands or a semimetal's gap on the k-mesh. They aren't statistical, and leave out the method's own error."}, "search": ["the learned potential PET-MAD, with D3's dispersion, relaxed 32 placings, and has a work of separation of 1.36 J/m² for this one", "Si ends, before relaxing and in one cell of its face, in Si, Si at 0.8 Å", "NbTe₂ ends, before relaxing and in one cell of its face, in Te₂, Te at 0.6 Å, Nb₃ at 2.0 Å", "the far face of Si, away from the interface, is capped with hydrogen, which the count of atoms includes"], "other_endings": [], "bonding": "shortest distance across 2.58 Å (Te–Si, the film's atom first); contacts within 1.17 times their covalent radii and 0.7 Å of both atoms' shortest: Te–Si 7.8 per nm² at 2.58–2.65 Å", "structure": {"cell_A": [[3.84, 0.0, 0.0], [-1.92, 9.977, 0.0], [0.0, 0.0, 50.4]], "symbols": "Si Si Si Si Si Si Si Si Si Si Si Si Si Si Si Si H Si Si Si Si Si Si Si Si Si Si Si Si Si Si Si Si H Si Si Si Si Si Si Si Si Si Si Si Si Si Si Si Si H Te Te Te Nb Nb Nb Te Te Te Te Te Te Nb Nb Nb Te Te Te", "substrate_atoms": 51, "positions_from_the_learned_potential_A": [[0.01, 0.0, 8.24], [1.93, 1.11, 9.0], [1.93, 1.11, 11.35], [0.01, 2.22, 12.13], [-0.0, 2.22, 14.47], [0.0, 0.0, 15.26], [0.0, 0.0, 17.61], [1.92, 1.11, 18.39], [1.92, 1.11, 20.74], [0.0, 2.22, 21.53], [0.0, 2.22, 23.88], [0.0, 0.0, 24.66], [1.91, 9.96, 27.0], [1.91, 1.11, 27.73], [1.91, 1.11, 30.06], [-0.01, 2.22, 30.78], [0.01, 0.01, 6.75], [1.93, 3.33, 8.24], [0.01, 4.44, 9.0], [0.01, 4.44, 11.35], [1.93, 5.55, 12.13], [1.92, 5.54, 14.47], [1.92, 3.33, 15.26], [1.92, 3.33, 17.61], [-0.0, 4.43, 18.39], [-0.0, 4.43, 20.74], [1.92, 5.54, 21.53], [1.92, 5.54, 23.88], [1.92, 3.33, 24.66], [1.91, 3.35, 27.02], [-0.01, 4.45, 27.83], [-0.01, 4.48, 30.21], [1.91, 5.52, 31.08], [1.93, 3.33, 6.75], [0.01, 6.66, 8.24], [1.93, 7.76, 9.0], [1.93, 7.76, 11.35], [0.01, 8.87, 12.13], [-0.0, 8.87, 14.47], [0.0, 6.65, 15.26], [0.0, 6.65, 17.61], [1.92, 7.76, 18.39], [1.92, 7.76, 20.74], [0.0, 8.87, 21.53], [0.0, 8.87, 23.88], [0.0, 6.65, 24.66], [-0.01, 6.64, 27.01], [1.91, 7.74, 27.8], [1.91, 7.7, 30.16], [-0.01, 8.87, 30.79], [0.01, 6.66, 6.75], [-0.0, 0.02, 43.65], [-0.01, 6.83, 43.62], [1.91, 3.4, 43.1], [1.92, 0.72, 41.79], [1.91, 7.84, 41.76], [-0.01, 4.98, 41.68], [-0.01, 2.31, 40.37], [-0.01, 8.81, 39.89], [1.91, 5.7, 39.83], [1.91, 3.3, 37.04], [-0.01, 0.18, 37.05], [-0.01, 6.66, 36.55], [-0.01, 4.01, 35.21], [1.91, 1.14, 35.15], [1.91, 8.27, 35.15], [1.91, 5.62, 33.74], [-0.01, 2.13, 33.34], [-0.01, 8.95, 33.36]], "relaxed_positions_A": [[0.01, 0.0, 8.24], [1.93, 1.11, 9.0], [1.93, 1.11, 11.35], [0.01, 2.22, 12.13], [0.0, 2.22, 14.47], [0.0, 0.0, 15.26], [0.0, 0.0, 17.61], [1.92, 1.11, 18.39], [1.92, 1.11, 20.74], [0.0, 2.22, 21.53], [0.0, 2.22, 23.88], [0.0, 0.0, 24.66], [1.91, 9.95, 27.01], [1.91, 1.11, 27.73], [1.91, 1.12, 30.06], [-0.02, 2.24, 30.77], [0.01, 0.01, 6.75], [1.93, 3.33, 8.24], [0.01, 4.44, 9.0], [0.01, 4.44, 11.35], [1.93, 5.55, 12.13], [1.92, 5.54, 14.47], [1.92, 3.33, 15.26], [1.92, 3.33, 17.61], [0.0, 4.43, 18.39], [0.0, 4.43, 20.74], [1.92, 5.54, 21.53], [1.92, 5.54, 23.88], [1.92, 3.33, 24.66], [1.92, 3.35, 27.03], [-0.01, 4.45, 27.83], [-0.02, 4.5, 30.21], [1.9, 5.54, 31.1], [1.93, 3.33, 6.75], [0.01, 6.66, 8.24], [1.93, 7.76, 9.0], [1.93, 7.76, 11.35], [0.01, 8.87, 12.13], [0.0, 8.87, 14.47], [0.0, 6.65, 15.26], [0.0, 6.65, 17.61], [1.92, 7.76, 18.39], [1.92, 7.76, 20.74], [0.0, 8.87, 21.53], [0.0, 8.87, 23.88], [0.0, 6.65, 24.66], [-0.0, 6.65, 27.01], [1.91, 7.74, 27.81], [1.91, 7.72, 30.18], [-0.01, 8.9, 30.81], [0.01, 6.66, 6.75], [-0.02, 0.16, 43.65], [-0.02, 6.96, 43.62], [1.9, 3.53, 43.09], [1.91, 0.86, 41.78], [1.9, 7.98, 41.75], [-0.02, 5.12, 41.67], [-0.02, 2.45, 40.37], [-0.02, 8.95, 39.89], [1.9, 5.84, 39.82], [1.9, 3.31, 37.11], [-0.01, 0.2, 37.06], [-0.02, 6.65, 36.59], [-0.02, 3.99, 35.24], [1.9, 1.24, 35.15], [1.9, 8.27, 35.2], [1.9, 5.6, 33.76], [-0.01, 2.13, 33.34], [-0.02, 8.96, 33.41]], "largest_force_eV_per_A": 0.025}, "spins_of_the_dangling_bonds": ["from a start with opposed spins, and in our DFT code's spheres, the 3 atoms with dangling bonds on Si's joining face keep 0.23 to 0.24 µB, of both signs, when it's bare, and next to none in the joined cell", "spin on the dangling bonds of its joining face lowers Si's bare slab by 0.21 J/m², once it's relaxed again", "starting the dangling bonds with spin lowers the joined cell by next to nothing"], "notes_on_the_results": {"warnings": ["Alone, the slab of Si isn't fully reconstructed, and only its spins keep states out of the depths of its gap. Its bare levels, the dipole and the work may therefore be far from a real surface's, and so may the line-up where the crystals hardly bond.", "The Fermi level has reached r²SCAN's own conduction band, whose carriers hold it back, so the barriers are less sure. The edges are read just behind the relaxed atoms.", "The dangling bonds' spins were started only in the collinear ways that the method names, on structures that were found without them. r²SCAN often favours magnetism too much, and the real face may have none."]}, "run_times": ["structure search with the learned potential PET-MAD and D3 (69 atoms): 138 s on 16 vCPUs (AMD EPYC).", "r²SCAN+rVV10 potentials and edges of a bulk crystal in our DFT code (2 atoms): 5 s on 16 vCPUs (Intel Xeon).", "HSE06 band edges of a bulk crystal in our DFT code (2 atoms): 6 s on 16 vCPUs (Intel Xeon).", "r²SCAN+rVV10 relaxation of a slab in our DFT code, 3 runs (18 to 69 atoms): 20 to 62 s each on 16 vCPUs (AMD EPYC).", "r²SCAN+rVV10 single point of a slab in our DFT code, 3 runs (18 to 69 atoms): 52 to 125 s each on 16 vCPUs (AMD EPYC, Intel Xeon).", "r²SCAN+rVV10 single point of a slab, from further starts of its spins, in our DFT code, 4 runs (51 to 69 atoms): 62 to 178 s each on 16 vCPUs (AMD EPYC).", "r²SCAN+rVV10 relaxation of a slab, from further starts of its spins, in our DFT code (51 atoms): 77 s on 16 vCPUs (AMD EPYC).", "HSE06 band edges of Si, at listed points and over the zone, in our DFT code (2 atoms): 7 s on 16 vCPUs (AMD EPYC)."]}